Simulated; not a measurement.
{"formula": "Ba4In2Se2S5", "space_group": "P4/mbm", "property": "lattice thermal conductivity", "of": {"temperature_K": 300}, "method": {"name": "the phonons' Boltzmann equation with three-phonon, four-phonon and isotope scattering, and wave-like tunnelling between branches, on forces from r²SCAN+rVV10", "program": "The DFT code, phono3py 4.13 and FourPhonon 1.3, with our own scripts for the force constants", "known_error": "In our test of r²SCAN near 300 K on 44 crystals that are bonded in three dimensions, it lay typically 13% above single crystals' measured values and 50% above polycrystals', and one in ten was off by a factor of 2."}, "notes": ["Se and S are ordered here on sites with like surroundings, over which a real sample may mix them at random. The conductivity is the ordered model's. Scattering by disorder is left out, so the disordered alloy's may be several times lower, above all where it mixes unlike masses.", "The conductivity is a mean over directions, for the perfect lattice as it is at 0 K, whether or not that survives to this temperature.", "The force constants were fitted to the forces in 54 randomly displaced supercells, with Born charges found by perturbation theory with r²SCAN.", "The strongest bonds set the cubic forces' share, which says little of a loosely held atom.", "The carriers' medians are weighted by the heat that each mode carries, and that of the free path needn't be the product of the other two. These medians follow whichever modes still carry the heat, so more scattering can raise them.", "Branches are counted from the lowest at each wavevector.", "The phonons' mesh has 245 wavevectors, and a listed mode's share of the heat is that of all its equivalent wavevectors together. The modes nearest Γ also stand for the longer waves that the mesh misses, so their shares, and those of the lowest frequencies, depend on the mesh.", "Tunnelling between branches is in the conductivity, and is left out of the shares of the heat and of the medians.", "An element's sites are numbered in the order in which the structure lists them.", "Wavevectors q are in the reciprocal axes of the conventional cell.", "The remaining notes are on the crystal's structure and ground state.", "The gap in r²SCAN+rVV10 is typically 20 to 30% too narrow, by our tests."], "structure": {"cell": {"a": 8.26, "c": 10.847}, "sites": [["Ba", "4e", 0, 0, 0.2905], ["Ba", "4g", 0.1566, 0.6566, 0], ["In", "4f", 0, 0.5, 0.3464], ["Se", "4h", 0.1738, 0.6738, 0.5], ["S", "2a", 0, 0, 0], ["S", "8k", 0.3416, 0.8416, 0.2006]], "relaxed_in": "r²SCAN+rVV10", "starting_structure": "a guess, made by putting other elements into another crystal's structure, and relaxing or resizing it with learned potentials"}, "values": {"conductivity_W_per_m_K": 1.4, "conductivity_by_axis_W_per_m_K": {"a": 1.4, "b": 1.4, "c": 1.4}, "isotopically_pure_conductivity_W_per_m_K": 1.4, "conductivity_in_100_nm_grains_W_per_m_K": 1.1, "conductivity_by_axis_within_one_100_nm_grain_W_per_m_K": {"a": 1.1, "b": 1.1, "c": 0.99}, "frequency_below_which_heat_is_carried_in_100_nm_grains_cm-1": {"50%": 40, "90%": 99}, "percent_of_heat_by_the_lowest_three_branches_in_100_nm_grains": 61, "lattice_thermal_diffusivity_mm2_per_s": 1.0, "isochoric_heat_capacity_MJ_per_m3_K": 1.38, "heat_carriers": {"median_free_path_nm": 24, "median_speed_km_per_s": 1.9, "median_lifetime_ps": 12, "percent_of_heat_capacity_that_carries_half_the_heat": 0.95}, "frequency_below_which_heat_is_carried_cm-1": {"50%": 34, "90%": 88}, "percent_of_heat_by_frequency_cm-1": {"0 to 20": 19, "20 to 40": 41, "40 to 60": 22, "60 to 80": 6, "80 to 100": 4, "100 to 120": 3, "over 120": 5}, "percent_of_heat_by_branch": {"1": 18, "2": 26, "3": 26, "4": 4, "5": 4, "6": 1, "7 to 78": 21}, "modes_that_carry_the_most_heat": [{"branch": 3, "at": "q = (0, 0, 1/5)", "equivalent_wavevectors": 2, "frequency_cm-1": 25, "speed_km_per_s": 4.0, "lifetime_ps": 50, "percent_of_heat": 5.7}, {"branch": 3, "at": "q = (1/7, 0, 1/5)", "equivalent_wavevectors": 8, "frequency_cm-1": 29, "speed_km_per_s": 3.2, "lifetime_ps": 17, "percent_of_heat": 4.2}, {"branch": 3, "at": "q = (1/7, 0, 0)", "equivalent_wavevectors": 4, "frequency_cm-1": 20, "speed_km_per_s": 3.4, "lifetime_ps": 26, "percent_of_heat": 3.9}, {"branch": 2, "at": "q = (1/7, 0, 0)", "equivalent_wavevectors": 4, "frequency_cm-1": 13, "speed_km_per_s": 2.2, "lifetime_ps": 59, "percent_of_heat": 3.7}, {"branch": 2, "at": "q = (1/7, 0, 1/5)", "equivalent_wavevectors": 8, "frequency_cm-1": 18, "speed_km_per_s": 2.1, "lifetime_ps": 32, "percent_of_heat": 3.5}, {"branch": 2, "at": "q = (1/7, 1/7, 1/5)", "equivalent_wavevectors": 8, "frequency_cm-1": 23, "speed_km_per_s": 2.1, "lifetime_ps": 33, "percent_of_heat": 3.1}, {"branch": 3, "at": "q = (1/7, 1/7, 0)", "equivalent_wavevectors": 4, "frequency_cm-1": 29, "speed_km_per_s": 3.3, "lifetime_ps": 20, "percent_of_heat": 2.4}, {"branch": 3, "at": "q = (1/7, 1/7, 1/5)", "equivalent_wavevectors": 8, "frequency_cm-1": 34, "speed_km_per_s": 2.9, "lifetime_ps": 12, "percent_of_heat": 2.1}], "heat_capacity_weighted_anharmonic_linewidth_percent_of_frequency": 2.2, "cubic_forces_at_classical_thermal_displacements_percent_of_harmonic": 20, "four_phonon_percent_of_heat_carrying_phonons_scattering": 8, "tunnelling_percent_of_conductivity": 10}, "ground_state": {"method": "r²SCAN+rVV10", "program": "dft", "energy_above_hull_meV_per_atom": 0, "magnetic_order": "none"}, "notes_on_the_results": {"notes": ["The conductivity would be 9% higher without four-phonon scattering, and unchanged in the relaxation-time approximation.", "Our own correction for the longest sound waves, which phono3py's mesh samples poorly, gives 13% of the conductivity.", "The grains' walls are taken to scatter every phonon. The conductivity in grains includes 0.14 W/(m K) of tunnelling, which was calculated again with the walls' scattering added to the modes' widths. The values by axis within one grain include tunnelling.", "Tunnelling isn't calculated again for the mean values without four-phonon scattering and with one isotope of each element, but is held at 0.14 W/(m K).", "By the fitted force constants, the lowest optical mode at Γ is 49 cm⁻¹, moving the atoms mostly perpendicular to c, with 61% of its kinetic energy on Ba (55% on Ba1) and 23% on In; and the lowest mode of the waves that double the cell, at Z, is 20 cm⁻¹, moving the atoms mostly perpendicular to c, with 66% of its kinetic energy on Ba (34% on Ba1 and 32% on Ba2), 16% on S (13% on S2) and 15% on In. Under 40 cm⁻¹ the fit can be off by tens of cm⁻¹, and can hide a weak instability. A mode can be low because its atoms are heavy, so these shares needn't show which atom is held most loosely.", "A separate calculation of its harmonic spectrum, by frozen waves, found no imaginary mode at its own wavevectors."]}, "run_times": {"this_property": ["Drawing of randomly displaced supercells: 3 s on 4 vCPUs (AMD EPYC).", "r²SCAN+rVV10 single point, 58 runs: from 17 s (104 atoms, 2 k-points) to 92 s (130 atoms, 2×2×2 k-mesh) on 16 vCPUs (AMD EPYC), summing to 31 min.", "r²SCAN DFPT permittivity and Born charges with their ground state (26 atoms, 36 k-points, further k-points of its own for the field's response): 32 s on 16 vCPUs (AMD EPYC).", "phono3py and FourPhonon, phonon Boltzmann transport with three-phonon scattering and randomly sampled four-phonon processes, after a fit of force constants to given forces (26 atoms, 245 three-phonon q-points): 5.0 min on 16 vCPUs (AMD EPYC).", "Together these used 9.6 vCPU-hours."]}}